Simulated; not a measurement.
{"property": "segregation of a dopant, solute or vacancy to a planar fault", "host": "AlP", "host_structure": "zinc-blende", "fault": "intrinsic stacking fault on (1 1 1)", "guest": "Bi on a site of P, neutral", "series": ["Guests on sites of P at the intrinsic stacking fault on (1 1 1) in zinc-blende AlP"], "definition": "A segregation energy is that of the cell with the guest at a site, less that with it at the reference, 12.2 Å from the fault's middle. A negative one means that the fault binds the guest. The record is for this charge alone, which needn't be the stable one.", "method": "r²SCAN in VASP 6.6.1, with plane waves and PAW, in a fixed periodic cell of 192 sites, in which the faults lie 25 Å apart and the guest 13.4 Å from its images. The learned potential PET-MAD, which knows no charge, relaxed 24 starts, with the guest or its neighbours pushed off each site. r²SCAN relaxed every atom, from each ideal site, shaken and without symmetry. It took the PAW files P, Al and Bi_d, and our own optimiser moved the atoms. Any Bader charges are critic2's, on VASP's grid, and any moments are within the PAW spheres. The plane waves had a cutoff of 350 eV, with Gaussian smearing of 0.01 eV, and energies are taken to zero width. The k-mesh was 2×2×1, shifted off Γ. Each final structure was run with and without spin, unless it had closed shells and a gap of over 0.4 eV, and the lower state kept. HSE06 and PBEsol repeated the main sites as single points on r²SCAN's structures, at 350 and 350 eV. The structures were scaled by 1.000 for PBEsol, which brings the pure host to that functional's own volume. HSE06 began from r²SCAN's spin, at the one k-point (¼, ¼, ¼) and with a coarser grid for the orbitals, and its energies add r²SCAN's change from those to its own mesh and grid. There is no spin–orbit coupling, and no vibration or temperature. Neighbours are listed out to 2.89 Å, or to 1.22 times the nearest one's distance if that is more. The clean fault's and the perfect crystal's values are from smaller cells, with their own meshes and cutoffs.", "known_errors": "No segregation energy has been checked against a measurement. Wider or longer cells moved ten guests' energies by 0.003 eV (3%) on average, and at most by 0.019. A search with about three times the starts, and harder shakes, changed one of 32 cases drawn at random by over 0.01 eV: an interstitial H, by 0.08. None of those guests had a lone pair. Any checks and tests that are quoted were made in another program, our DFT code, on like cells. On 33 cases in semiconductors, the two programs' segregation energies differed on average by 0.005 eV (2%) in r²SCAN and 0.004 (2%) in HSE06, and at most by 0.04 of 1.5 eV.", "segregation_energy_on_the_site_nearest_the_fault's_middle_eV": {"r2SCAN": -0.032, "HSE06": -0.026, "PBEsol": -0.028}, "agreement": "The methods agree on the sign. They span 0.006, or 21% of their mean size.", "sites": [{"height_ang": -0.4, "segregation_energy_eV": {"r2SCAN": -0.032, "HSE06": -0.026, "PBEsol": -0.028}, "r2SCAN": {"without_the_guest": {"stacking": "hexagonal", "neighbours_ang": "3 Al at 2.371, 1 Al at 2.377"}, "neighbours_ang": "4 Al at 2.621", "move_off_the_site_ang": 0.01, "bader_charge_e": -1.8, "gap_on_a_mesh_that_misses_the_band_edges_eV": 2.02}}, {"height_ang": 2.77, "segregation_energy_eV": {"r2SCAN": -0.025, "HSE06": -0.021, "PBEsol": -0.022}, "r2SCAN": {"without_the_guest": {"stacking": "hexagonal", "neighbours_ang": "3 Al at 2.369, 1 Al at 2.377"}, "neighbours_ang": "3 Al at 2.616, 1 Al at 2.628", "move_off_the_site_ang": 0.0, "bader_charge_e": -1.8, "gap_on_a_mesh_that_misses_the_band_edges_eV": 2.02}}, {"height_ang": -3.57, "segregation_energy_eV": {"r2SCAN": -0.01}, "r2SCAN": {"without_the_guest": {"stacking": "cubic", "neighbours_ang": "4 Al at 2.371"}, "neighbours_ang": "4 Al at 2.619", "move_off_the_site_ang": 0.01, "bader_charge_e": -1.8, "gap_on_a_mesh_that_misses_the_band_edges_eV": 2.03}}, {"height_ang": 5.93, "segregation_energy_eV": {"r2SCAN": -0.003}, "r2SCAN": {"without_the_guest": {"stacking": "cubic", "neighbours_ang": "4 Al at 2.369"}, "neighbours_ang": "3 Al at 2.615, 1 Al at 2.622", "move_off_the_site_ang": 0.0, "bader_charge_e": -1.8, "gap_on_a_mesh_that_misses_the_band_edges_eV": 2.03}}, {"height_ang": -9.89, "segregation_energy_eV": {"r2SCAN": 0.0}, "r2SCAN": {"without_the_guest": {"stacking": "cubic", "neighbours_ang": "4 Al at 2.369"}, "neighbours_ang": "3 Al at 2.615, 1 Al at 2.620", "move_off_the_site_ang": 0.0, "bader_charge_e": -1.8, "gap_on_a_mesh_that_misses_the_band_edges_eV": 2.04}}, {"height_ang": 12.25, "role": "the reference", "stands_at_eV": 0.0, "r2SCAN": {"without_the_guest": {"stacking": "cubic", "neighbours_ang": "4 Al at 2.369"}, "neighbours_ang": "3 Al at 2.615, 1 Al at 2.620", "move_off_the_site_ang": 0.0, "bader_charge_e": -1.8, "gap_on_a_mesh_that_misses_the_band_edges_eV": 2.03}}], "change_in_the_fault's_energy_for_each_percent_of_those_sites_mJ_per_m2": {"about": "It's an estimate for dilute guests spread at random, with no segregation. One part sums the energies on the 4 atomic planes of P nearest the fault, and is uncertain by about 0.2, from the reference alone. The other is from the fault's own stress, as each per cent changes the lattice by +0.142%, taken as alike along all axes.", "r2SCAN": -0.2, "its_parts": {"from_the_sites": -0.9, "from_the_lattice": 0.7}}, "relaxation_volume_at_the_reference_from_the_cell's_pressure_r2SCAN_ang3": 17.5, "clean_fault_r2SCAN": {"energy_mJ_per_m2": 22.9, "expansion_along_the_normal_ang": 0.022, "volume_for_each_site_ang3": 20.5}, "perfect_crystal_r2SCAN": {"space_group": "F-43m (216)", "unstrained_cell_to_which_the_indices_refer": {"a_ang": 5.472, "b_ang": 5.472, "c_ang": 5.472, "alpha": 90.0, "beta": 90.0, "gamma": 90.0}, "bulk_modulus_at_fixed_shape_and_sites_GPa": 91, "unstrained_gap_on_its_own_denser_mesh_eV": 1.92}, "structures_r2SCAN": {"about": "The atoms are those nearest the guest, in Å from it, with z along the fault's normal.", "cell_ang": [[11.608, -6.702, 0.0], [0.0, 13.404, 0.0], [0.0, 0.0, 25.297]], "at_a_height_of_-0.4_ang": ["Bi 0.000 0.000 0.000", "Al 2.133 1.231 0.894", "Al 0.001 -2.463 0.895", "Al -2.133 1.232 0.895", "Al 0.001 0.000 -2.624", "P -1.964 -3.410 0.015", "P -3.935 0.004 0.015", "P -1.970 3.406 0.015", "P 1.972 3.407 0.015", "P 3.936 0.004 0.015", "P 1.965 -3.410 0.014", "P 0.000 -2.275 -3.225", "P 1.971 1.138 -3.225", "P -1.970 1.138 -3.225", "Al 0.001 0.000 3.948", "P 1.969 1.137 3.246", "P -1.969 1.137 3.247", "P 0.000 -2.274 3.247"], "at_the_reference": ["Bi 0.000 0.000 0.000", "Al -2.134 -1.233 0.874", "Al 0.001 2.464 0.874", "Al 2.135 -1.233 0.873", "Al 0.001 -0.001 -2.620", "P -3.934 -0.002 -0.005", "P -1.966 3.407 -0.004", "P 1.967 3.408 -0.004", "P 3.935 -0.002 -0.004", "P -1.967 -3.408 -0.004", "P 1.969 -3.407 -0.005", "P -1.969 -1.138 3.222", "P 0.001 2.274 3.222", "P 1.971 -1.138 3.221", "P 1.971 1.137 -3.223", "P 0.000 -2.276 -3.222", "P -1.970 1.137 -3.223"]}, "run_times": ["r²SCAN relaxation of the perfect crystal, in VASP (2 atoms): 87 s on 16 vCPUs (Intel Xeon).", "r²SCAN relaxation of a fault, with single points of it and of the perfect crystal, in VASP (16 atoms): 332 s on 32 vCPUs (AMD EPYC).", "a search of a guest's sites and forms on the learned potential PET-MAD (192 atoms): 130 s on 16 vCPUs (AMD EPYC).", "r²SCAN runs of the wide cell without a guest, in VASP, 2 runs (192 atoms): 786 to 2,170 s each on 32 vCPUs (AMD EPYC).", "r²SCAN relaxation and single point of a guest at one site, in VASP, 6 runs (192 atoms): 1,263 to 2,369 s each on 32 vCPUs (AMD EPYC, Intel Xeon).", "HSE06 single points on r²SCAN's structures, in VASP, 3 runs (192 atoms): 1,361 to 1,933 s each on 32 vCPUs (AMD EPYC, Intel Xeon).", "PBEsol search for the perfect crystal's volume, in VASP (2 atoms): 7 s on 16 vCPUs (Intel Xeon).", "PBEsol single points on r²SCAN's structures, in VASP, 3 runs (192 atoms): 165 to 249 s each on 32 vCPUs (AMD EPYC, Intel Xeon)."]}